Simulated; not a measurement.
{"material": "Fm-3m Rb₂S(111) on Fm-3m Be₂C(111)", "family": "junctions of semiconductors and insulators", "design": {"substrate": "Be2C", "film": "Rb2S", "fit": 1}, "method": "One abrupt interface between two stoichiometric slabs in vacuum, at 0 K, with the film strained to the substrate. Indices are on the axes of each space group's standard setting. Each crystal was relaxed beforehand in r²SCAN+rVV10 in VASP. The learned potential PET-MAD ranked its faces and endings, and with D3 chose the arrangement, and but for magnetic metals and some other magnets set the film's thinning and inner displacements and each slab's far face, which DFT holds as they are. r²SCAN+rVV10 in our DFT code (PAW, 480 eV, dipole correction) relaxed up to 6 Å on each side of the interface, and the same atoms of each slab alone, for up to three pairs of endings. The values are those of the pair with the highest work of separation less the cost of its two cuts, which is the potential's less what the bare slabs gain in DFT. Band edges are those of the unstrained bulk crystals in HSE06, plus any spin–orbit shift from r²SCAN in VASP, lined up by the atoms' potentials in each slab's middle, and followed to the interface along any field there.", "check_against_measurements": {"summary": "The valence offsets were compared with published measurements on 103 pairs, whatever face was measured, and the conduction offsets on 40, many of them derived from measured gaps. They were 0.91 and 0.93 eV off (root mean square). Half of the valence offsets were within 0.38 eV, but 19 missed by over 1 eV, and the worst by 3.9 eV. Sorted afterwards, those with a face that is said to be made neutral by a partly filled plane, or with a warning of a field, did no better than predicting no change, and those with a gap of over 6 eV were about 1.2 eV off. The work and the dipole are unchecked. About a fifth of the library was added after this comparison: most of its magnets, ordered alloys and semimetals, every crystal of over 24 atoms, and those with Pr, Nd or a noble gas.", "properties": {"valence offset": {"bar": "missed, with a mean error in a change of 0.92 eV, against a bar of 0.35 and 1.76 for predicting no change", "least_change_taken_as_resolved": "0.95 eV"}, "conduction offset": {"bar": "missed, with a mean error in a change of 0.70 eV, against a bar of 0.35 and 1.42 for predicting no change", "least_change_taken_as_resolved": "0.95 eV"}}}, "known_limit": "Our DFT code often warns that a k-mesh, which is shifted off Γ, lacks the crystal's symmetry. For 107 bulk crystals with that warning, the HSE06 gaps were within 0.1 eV of VASP's. Its effect on the slabs is untested.", "warnings": ["Nothing tests how far the two crystals would react in time, or whether this interface could be grown. Other faces, endings or oxygen contents can give very different values."], "caution": "Some of these results are doubtful; see the notes after them.", "substrate": {"formula": "Be2C", "space_group": "Fm-3m", "lattice_lengths_A": [4.325, 4.325, 4.325], "face": "(111)", "cells_in_the_ending": 1, "outer_planes_before_relaxing": "Be, C at 0.6 Å, Be at 1.2 Å, Be at 2.5 Å", "on_the_relaxed_bare_face": "each element's outermost atom lies at a depth of 0.0 Å for Be and 0.5 Å for C", "hse06_gap_eV": 1.91, "r2scan_rvv10_gap_without_spin_orbit_coupling_eV": 1.5, "spin_orbit_coupling_included": false, "bare_ionisation_energy_eV": 3.89, "bare_electron_affinity_eV": 1.99}, "film": {"formula": "Rb2S", "space_group": "Fm-3m", "lattice_lengths_A": [7.717, 7.717, 7.717], "face": "(111)", "cells_in_the_ending": 1, "outer_planes_before_relaxing": "Rb, S at 1.1 Å, Rb at 2.2 Å", "on_the_relaxed_bare_face": "each element's outermost atom lies at a depth of 0.0 Å for Rb and 1.2 Å for S", "note": "The lattice lengths are the unstrained crystal's, and the bare levels the strained film's.", "hse06_gap_eV": 2.96, "r2scan_rvv10_gap_without_spin_orbit_coupling_eV": 2.27, "spin_orbit_coupling_included": true, "bare_ionisation_energy_eV": 3.17, "bare_electron_affinity_eV": 0.21}, "fit": "1 cell of Rb₂S(111) on 3 of Be₂C(111), with [1-10] along [1-21], in 24.3 Å² and 87 atoms; the film is strained by −2.9% and −2.9% in the plane and +3.0% along its normal", "values": {"valence_offset_eV": -2.39, "conduction_offset_eV": -1.34, "work_of_separation_J_per_m2": 0.18, "shortest_distance_across_A": 2.62, "interface_dipole_eV": -3.12, "alignment": "staggered (type II), with the lower conduction edge in Rb₂S and the higher valence edge in Be₂C"}, "standard_errors": {"valence_offset_eV": 0.2, "conduction_offset_eV": 0.2, "interface_dipole_eV": 0.2}, "definitions": {"valence_offset_eV": "The film's valence edge less the substrate's.", "conduction_offset_eV": "The film's conduction edge less the substrate's.", "work_of_separation_J_per_m2": "The energy to part the interface into two relaxed slabs, with the film still strained.", "shortest_distance_across_A": "The shortest distance between an atom of the substrate and one of the film.", "interface_dipole_eV": "How far joining raises the film's levels against the substrate's, from where a common vacuum level puts them.", "standard_errors": "Rough allowances for tied endings, a field in a slab, charge in r²SCAN's bands or a semimetal's gap on the k-mesh. They aren't statistical, and leave out the method's own error."}, "search": ["the learned potential PET-MAD, with D3's dispersion, relaxed 32 placings, and has a work of separation of 0.36 J/m² for this one", "Be₂C ends, before relaxing and in one cell of its face, in Be, C at 0.6 Å, Be at 1.2 Å, Be at 2.5 Å", "Rb₂S ends, before relaxing and in one cell of its face, in Rb, S at 1.1 Å, Rb at 2.2 Å"], "other_endings": [], "bonding": "shortest distance across 2.62 Å (Rb–Be, the film's atom first); contacts within 1.17 times their covalent radii and 0.7 Å of both atoms' shortest: Rb–Be 4.1 per nm² at 2.62 Å", "structure": {"cell_A": [[0.0, 5.297, 0.0], [-4.587, -2.649, 0.0], [0.0, 0.0, 53.76]], "symbols": "Be C Be Be C Be Be C Be Be C Be Be C Be Be C Be Be C Be Be C Be Be C Be Be C Be Be C Be Be C Be Be C Be Be C Be Be C Be Be C Be Be C Be Be C Be Be C Be Be C Be Be C Be Be C Be Be C Be Be C Be Rb S Rb Rb S Rb Rb S Rb Rb S Rb Rb S Rb", "substrate_atoms": 72, "positions_from_the_learned_potential_A": [[-1.53, 0.88, 6.52], [-3.06, 1.77, 6.99], [-4.59, -2.65, 7.61], [-3.06, 1.77, 8.87], [-3.06, 0.0, 9.5], [-1.53, 0.88, 10.11], [-3.06, 0.0, 11.36], [-1.53, 0.88, 11.98], [-3.06, 1.77, 12.6], [-1.53, 0.88, 13.85], [-3.06, 1.77, 14.48], [-3.06, 0.0, 15.1], [-3.06, 1.77, 16.35], [-3.06, 0.0, 16.97], [-1.53, 0.88, 17.6], [-3.06, 0.0, 18.85], [-1.53, 0.88, 19.47], [-3.06, 1.77, 20.1], [-1.53, 0.88, 21.33], [-3.06, 1.76, 21.94], [-3.03, -0.01, 22.58], [-3.17, 1.73, 23.86], [-3.04, -0.01, 24.47], [-1.53, 0.88, 24.66], [-3.06, -1.76, 6.52], [-4.59, -0.88, 6.99], [-1.53, 2.65, 7.61], [-4.59, -0.88, 8.87], [-4.59, -2.65, 9.5], [-3.06, -1.77, 10.11], [-0.0, 0.0, 11.36], [-3.06, 3.53, 11.98], [-4.59, -0.88, 12.6], [-3.06, 3.53, 13.85], [-4.59, -0.88, 14.48], [-0.0, 0.0, 15.1], [-4.59, -0.88, 16.35], [-0.0, 0.0, 16.97], [-3.06, 3.53, 17.6], [-0.0, 0.0, 18.85], [-3.06, 3.53, 19.47], [-4.59, -0.88, 20.1], [-3.06, 3.53, 21.34], [-0.0, 1.77, 21.94], [-0.01, 0.03, 22.59], [-4.56, -0.77, 23.86], [-0.0, 0.02, 24.47], [-3.06, 3.53, 24.86], [-4.59, 0.88, 6.52], [-1.53, 4.42, 6.99], [-3.06, 0.0, 7.61], [-1.53, -0.88, 8.87], [-1.53, 2.65, 9.5], [-4.59, 0.88, 10.11], [-1.53, 2.65, 11.36], [-0.0, 3.53, 11.98], [-1.53, 4.41, 12.6], [-0.0, 3.53, 13.85], [-1.53, -0.88, 14.48], [-1.53, 2.65, 15.1], [-1.53, -0.88, 16.35], [-1.53, 2.65, 16.97], [-0.0, 3.53, 17.6], [-1.53, 2.65, 18.85], [0.0, 3.53, 19.47], [-1.53, -0.88, 20.1], [-0.0, 3.53, 21.35], [-1.52, 4.41, 21.95], [-1.56, 2.63, 22.58], [-1.44, 4.33, 23.86], [-1.55, 2.64, 24.47], [-0.01, 3.53, 25.34], [-1.55, 0.87, 47.24], [-3.08, -1.77, 45.96], [-0.02, 3.52, 44.74], [-3.08, 3.52, 42.54], [-0.03, 3.52, 41.36], [-1.55, 0.87, 40.17], [-0.02, 3.52, 37.96], [-1.55, 0.87, 36.77], [-3.08, 3.52, 35.59], [-1.55, 0.87, 33.37], [-3.08, -1.78, 32.18], [-0.02, 3.52, 31.12], [-3.07, -1.77, 28.87], [-0.01, 3.53, 27.63], [-1.54, 0.88, 27.22]], "relaxed_positions_A": [[-1.53, 0.88, 6.52], [-3.06, 1.77, 6.99], [-4.59, -2.65, 7.61], [-3.06, 1.77, 8.87], [-3.06, 0.0, 9.5], [-1.53, 0.88, 10.11], [-3.06, 0.0, 11.36], [-1.53, 0.88, 11.98], [-3.06, 1.77, 12.6], [-1.53, 0.88, 13.85], [-3.06, 1.77, 14.48], [-3.06, 0.0, 15.1], [-3.06, 1.77, 16.35], [-3.06, 0.0, 16.97], [-1.53, 0.88, 17.6], [-3.06, 0.0, 18.85], [-1.53, 0.88, 19.47], [-3.06, 1.77, 20.1], [-1.53, 0.88, 21.34], [-3.06, 1.76, 21.96], [-3.04, -0.01, 22.58], [-3.14, 1.75, 23.87], [-3.05, -0.0, 24.49], [-1.53, 0.88, 24.72], [-3.06, -1.76, 6.52], [-4.59, -0.88, 6.99], [-1.53, 2.65, 7.61], [-4.59, -0.88, 8.87], [-4.59, -2.65, 9.5], [-3.06, -1.77, 10.11], [0.0, 0.0, 11.36], [-3.06, 3.53, 11.98], [-4.59, -0.88, 12.6], [-3.06, 3.53, 13.85], [-4.59, -0.88, 14.48], [0.0, 0.0, 15.1], [-4.59, -0.88, 16.35], [0.0, 0.0, 16.97], [-3.06, 3.53, 17.6], [0.0, 0.0, 18.85], [-3.06, 3.53, 19.47], [-4.59, -0.88, 20.1], [-3.06, 3.53, 21.34], [0.0, 1.77, 21.96], [-0.0, 0.02, 22.58], [-4.56, -0.8, 23.86], [-0.0, 0.01, 24.49], [-3.06, 3.53, 24.92], [-4.59, 0.88, 6.52], [-1.53, 4.42, 6.99], [-3.06, 0.0, 7.61], [-1.53, -0.88, 8.87], [-1.53, 2.65, 9.5], [-4.59, 0.88, 10.11], [-1.53, 2.65, 11.36], [0.0, 3.53, 11.98], [-1.53, 4.41, 12.6], [0.0, 3.53, 13.85], [-1.53, -0.88, 14.48], [-1.53, 2.65, 15.1], [-1.53, -0.88, 16.35], [-1.53, 2.65, 16.97], [0.0, 3.53, 17.6], [-1.53, 2.65, 18.85], [0.0, 3.53, 19.47], [-1.53, -0.88, 20.1], [0.0, 3.53, 21.34], [-1.53, 4.41, 21.96], [-1.54, 2.63, 22.58], [-1.47, 4.35, 23.86], [-1.54, 2.64, 24.49], [-0.0, 3.53, 25.25], [-1.54, 0.87, 47.42], [-3.07, -1.77, 46.14], [-0.01, 3.52, 44.92], [-3.07, 3.52, 42.73], [-0.01, 3.52, 41.54], [-1.54, 0.87, 40.35], [-0.01, 3.52, 38.14], [-1.54, 0.87, 36.95], [-3.07, 3.52, 35.77], [-1.54, 0.87, 33.55], [-3.07, -1.77, 32.36], [-0.01, 3.52, 31.2], [-3.06, -1.77, 28.98], [-0.01, 3.53, 27.87], [-1.53, 0.88, 27.34]], "largest_force_eV_per_A": 0.027}, "notes_on_the_results": {"warnings": ["The slab of Rb₂S carries a field, by which its levels are put 0.31 eV lower at the interface than in its middle. The values are less sure for that.", "In r²SCAN's narrower gaps the two crystals' bands overlap, so charge that passes between them may make the offsets too small."]}, "run_times": ["structure search with the learned potential PET-MAD and D3 (87 atoms): 270 s on 16 vCPUs (AMD EPYC).", "r²SCAN+rVV10 potentials and edges of a bulk crystal in our DFT code, 2 runs (3 atoms): 4 s each on 16 vCPUs (AMD EPYC).", "HSE06 band edges of a bulk crystal in our DFT code, 2 runs (3 atoms): 5 s each on 16 vCPUs (AMD EPYC).", "r²SCAN+rVV10 relaxation of a slab in our DFT code (87 atoms): 237 s on 16 vCPUs (AMD EPYC).", "r²SCAN+rVV10 single point of a slab in our DFT code (87 atoms): 160 s on 16 vCPUs (AMD EPYC).", "r²SCAN+rVV10 relaxation of a slab in our DFT code, 2 runs (15 to 72 atoms): 22 to 67 s each on 16 vCPUs (AMD EPYC).", "r²SCAN+rVV10 single point of a slab in our DFT code, 2 runs (15 to 72 atoms): 15 to 24 s each on 16 vCPUs (AMD EPYC)."]}